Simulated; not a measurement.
{"formula": "YPt2In2", "space_group": "P4/nmm", "property": "orbital make-up of the electronic states", "method": {"name": "r²SCAN, with Löwdin's projections of the states", "program": "our DFT code", "known_error": "In our tests on 61 crystals, our DFT code and VASP agreed within 0.05 eV on a centre and 1 point on a share nine times in ten, but another choice of orbitals often changes a share by 10 to 60% of itself, and typically moves a centre by 0.1 eV, or by 0.3 for an early metal's d and 0.7 for a metal's p."}, "notes": ["Our DFT code projects the states on free atoms' orbitals, made orthogonal by Löwdin's method, and our own script averages over energy, so counts and shares are approximate.", "A shell's centre is the mean energy of the middle 80% of its filled states, over all its element's atoms, and its marks are the means around their 10% and 90% points. Its count includes its share of the bonds, so a formally empty shell has one too.", "Energies are from the Fermi level, and states are counted down to −12 eV, or −17 for Y 4d, In 5s and In 5p. A shell may have gaps between its marks, so its centre is a mean and needn't be a level. Weight in a distant band can pull a mark far out, and the centre too.", "Densities of states are of both spins, and are converged to about 5%, except beside narrow peaks and in dips. Those at the Fermi level are averaged over about 0.1 eV, so beside a steep edge they take in its tail.", "The rest of the states lies in shells that aren't named, such as most elements' outer s, or in no orbital, as between the atoms. Most metals' empty p shells aren't projected on, so their neighbours' counts and shares take in part of that weight.", "The d shell of Y is wide enough to take in part of the neighbours' states, so its weight in the filled states and at the Fermi level can be too high.", "These states are calculated without spin–orbit coupling, which would split In 5p and Pt 5d."], "caution": "The crystal's structure or ground state is in some doubt; see the notes after the results.", "values": {"filled_shells": {"Y 4d": {"electrons_per_atom": 1.8, "centre_eV": -2.6, "lower_mark_eV": -6.1, "upper_mark_eV": -0.3}, "Pt 5d": {"electrons_per_atom": 9.0, "centre_eV": -3.33, "lower_mark_eV": -4.8, "upper_mark_eV": -1.8}, "In 5s": {"electrons_per_atom": 1.1, "centre_eV": -6.32, "lower_mark_eV": -8.9, "upper_mark_eV": -1.6}, "In 5p": {"electrons_per_atom": 2.2, "centre_eV": -3.41, "lower_mark_eV": -7.0, "upper_mark_eV": -0.6}}, "states_at_the_fermi_level_per_eV_per_atom": 0.44, "mean_states_per_eV_per_atom_in_ranges_from_the_fermi_level": {"−1.5 to 0 eV": 0.47, "−0.3 to 0 eV": 0.43, "0 to 0.3 eV": 0.42, "0 to 1.5 eV": 0.46}, "shares_at_the_fermi_level_percent": {"In 5p": 39, "Y 4d": 30, "Pt 5d": 19, "In 5s": 4, "the rest": 8}, "states_at_the_fermi_level_per_eV_per_atom_of_its_element": {"Y 4d": 0.66, "Pt 5d": 0.21, "In 5s": 0.046, "In 5p": 0.43}}, "structure": {"origin_choice": 2, "cell": {"a": 4.179, "c": 12.239}, "sites": [["Y", "2c", 0.25, 0.25, 0.2671], ["Pt", "2a", 0.75, 0.25, 0], ["Pt", "2c", 0.25, 0.25, 0.6515], ["In", "2b", 0.75, 0.25, 0.5], ["In", "2c", 0.25, 0.25, 0.865]], "relaxed_in": "r²SCAN", "starting_structure": "a guess, made by putting other elements into a known structure and scaling its cell"}, "ground_state": {"method": "r²SCAN", "program": "our DFT code", "energy_above_hull_meV_per_atom": 153, "magnetic_order": "none"}, "notes_on_the_results": {"notes": ["Within 1.5 eV of the Fermi level the density of states, per eV and atom and averaged over about 0.1 eV, is highest (0.56) at the lower end of that range. Within 1.5 eV of the Fermi level it is lowest (0.34) at the upper end of that range.", "The remaining notes are on the crystal's structure and ground state.", "Another structure of this formula, one built by analogy with a form of CePt₂In₂, in space group P2_1/m, lies 129 meV per atom below the crystal."]}, "run_times": {"this_property": ["Our DFT code, r²SCAN single point with density of states (10 atoms, 243 k-points, 1,536-point k-mesh for the density of states): 18 s on 16 vCPUs (Intel Xeon)."]}}